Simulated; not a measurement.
{"formula": "CrVS4", "space_group": "P-6m2", "property": "Bader charges", "method": {"name": "r²SCAN+rVV10, with Bader's analysis of the density", "program": "our DFT code", "known_error": "In our tests on over 100 crystals, our DFT code's and VASP's mean charges of an element differed by 0.01 e in the median, and by about 0.3 e at most, in perchlorates, where our DFT code's match a calculation with all the electrons."}, "notes": ["Sites are numbered by element in the order of the structure's list, and are given only where an element's atoms differ by 0.05 e or more.", "A Bader charge is not an oxidation state: in a salt it's usually smaller, and in an alloy it also counts how the atoms share the space.", "Our own script averages the atoms' charges, and gives any maximum of the density on a bond between two like atoms of a non-metal or metalloid to those atoms.", "The remaining notes are on the crystal's structure and ground state.", "r²SCAN+rVV10 can choose the wrong magnetic order, or give one to a crystal that really has none."], "caution": "The crystal's structure or ground state is in some doubt; see the notes after the results.", "structure": {"cell": {"a": 3.147, "c": 12.162}, "sites": [["Cr", "1a", 0, 0, 0], ["V", "1d", "1/3", "2/3", 0.5], ["S", "2g", 0, 0, 0.3777], ["S", "2h", "1/3", "2/3", 0.1188]], "relaxed_in": "r²SCAN+rVV10", "starting_structure": "a guess, made by putting other elements into another crystal's structure, and relaxing or resizing it with learned potentials"}, "values": {"mean_charges_e": {"Cr": 1.3, "V": 1.51, "S": -0.7}, "charges_of_unlike_sites_e": {"S1": -0.75, "S2": -0.65}, "mean_basin_volumes_Å3": {"Cr": 8.9, "V": 8.7, "S": 21.7}}, "ground_state": {"method": "r²SCAN+rVV10", "program": "our DFT code", "energy_above_hull_meV_per_atom": 103, "magnetic_order": "ferrimagnetic"}, "notes_on_the_results": {"notes": ["The remaining notes are on the crystal's structure and ground state.", "The crystal's relaxation began in space group P3m1 with 6 atoms in the primitive cell, and ended within 0.03 Å of the higher symmetry of space group P-6m2.", "In its magnetic order, a distortion strains the crystal by up to 0.2% and shifts atoms by up to 0.01 Å, which is averaged out in the structure that is given.", "Calculated moments can open a gap as narrow as this crystal's in one that is really a metal, as r²SCAN's do in TaSe₂, though a real gap may also be wider."]}, "run_times": {"this_property": ["Our DFT code, r²SCAN+rVV10 single point with Bader charges (24 atoms, 256 k-points, spin-polarised): 4.1 min on 16 vCPUs (AMD EPYC)."]}}